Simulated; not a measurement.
{"formula": "Ni6BP2", "space_group": "P-62m", "property": "orbital make-up of the electronic states", "method": {"name": "r²SCAN, with Löwdin's projections of the states", "program": "our DFT code", "known_error": "In our tests on 61 crystals, our DFT code and VASP agreed within 0.05 eV on a centre and 1 point on a share nine times in ten, but another choice of orbitals often changes a share by 10 to 60% of itself, and typically moves a centre by 0.1 eV, or by 0.3 for an early metal's d and 0.7 for a metal's p."}, "notes": ["Our DFT code projects the states on free atoms' orbitals, made orthogonal by Löwdin's method, and our own script averages over energy, so counts and shares are approximate.", "A shell's centre is the mean energy of the middle 80% of its filled states, over all its element's atoms, and its marks are the means around their 10% and 90% points. Its count includes its share of the bonds, so a formally empty shell has one too.", "Energies are from the Fermi level, and states are counted down to −12 eV, or −17 for B 2p and P 3p. A shell may have gaps between its marks, so its centre is a mean and needn't be a level. Weight in a distant band can pull a mark far out, and the centre too.", "Densities of states are of both spins, and are converged to about 5%, except beside narrow peaks and in dips. Those at the Fermi level are averaged over about 0.1 eV, so beside a steep edge they take in its tail.", "The rest of the states lies in shells that aren't named, such as most elements' outer s, or in no orbital, as between the atoms. Most metals' empty p shells aren't projected on, so their neighbours' counts and shares take in part of that weight."], "values": {"filled_shells": {"Ni 3d": {"electrons_per_atom": 8.8, "centre_eV": -2.7, "lower_mark_eV": -5.0, "upper_mark_eV": -1.2}, "B 2p": {"electrons_per_atom": 2.8, "centre_eV": -4.95, "lower_mark_eV": -7.4, "upper_mark_eV": -2.1}, "P 3p": {"electrons_per_atom": 3.8, "centre_eV": -6.06, "lower_mark_eV": -8.3, "upper_mark_eV": -2.3}}, "states_at_the_fermi_level_per_eV_per_atom": 0.22, "mean_states_per_eV_per_atom_in_ranges_from_the_fermi_level": {"−1.5 to 0 eV": 0.77, "−0.3 to 0 eV": 0.18, "0 to 0.3 eV": 0.29, "0 to 1.5 eV": 0.39}, "shares_at_the_fermi_level_percent": {"Ni 3d": 67, "P 3p": 19, "B 2p": 5, "the rest": 10}, "states_at_the_fermi_level_per_eV_per_atom_of_its_element": {"Ni 3d": 0.22, "B 2p": 0.09, "P 3p": 0.19}}, "structure": {"cell": {"a": 5.755, "c": 3.131}, "sites": [["Ni", "3f", 0.3902, 0, 0], ["Ni", "3g", 0.7495, 0, 0.5], ["B", "1a", 0, 0, 0], ["P", "2d", "1/3", "2/3", 0.5]], "relaxed_in": "r²SCAN", "starting_structure": "a guess, made by putting other elements into another crystal's structure, and relaxing or resizing it with learned potentials"}, "ground_state": {"method": "r²SCAN", "program": "our DFT code", "energy_above_hull_meV_per_atom": 0, "magnetic_order": "none"}, "notes_on_the_results": {"notes": ["Within 1.5 eV of the Fermi level the density of states, per eV and atom and averaged over about 0.1 eV, is highest (1.90) at −1.30 eV. It stays above half of that from −2.28 to −0.98 eV, which reaches beyond those 1.5 eV. Within 1.5 eV of the Fermi level it is lowest (0.14) at −0.35 eV."]}, "run_times": {"this_property": ["Our DFT code, r²SCAN single point with density of states (9 atoms, 539 k-points, 3,549-point k-mesh for the density of states): 66 s on 4 vCPUs (AMD EPYC)."]}}